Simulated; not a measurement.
{"reaction": "HfCl4 + Si(NH2)(OSiH3)3 → Hf(NHSi(OSiH3)3)Cl3 + HCl", "site": "Si(NH2)(OSiH3)3 stands for an amino group on oxide. The surface is silicon oxynitride.", "what": "Exchange. It breaks Hf–Cl and H–N, and makes Hf–N and H–Cl.", "about": "In area-selective deposition, unwanted growth often starts at a few sites or flaws of the surface that should stay bare. This is one first reaction at such a site, of a precursor, a fragment of one, an inhibitor, a co-reactant or a by-product. The second reactant is a small molecule that stands for one site of a surface, and its other groups only cap the bonds that would go on into the solid. It's free in the gas, so it lacks the solid's stiffness, crowding and neighbouring sites, and a cap that bends round and binds can set a value or a trend. Each molecule is taken as a monomer, though some dimerise, as many of Al's do. The entropies and rates are those of two free molecules, so they don't give a chance of sticking to a surface. The reaction was listed by rule, so the same pair may react faster in another way, and its molecules may never have been made. A complex may be held by a cap, and needn't be the lowest. Formulas show which atoms were joined at the start, and no multiple bonds.", "method": {"program": "PySCF 2.15.1, in Gaussian basis sets with density fitting. Elements beyond Kr have scalar-relativistic core potentials, and lighter ones no relativity.", "search": "The learned potential OrbMol-v2 searched each molecule's shapes, conformers and spins. It sought the path from random guesses with the bonds half made, and by drawing the free molecules together, and followed each saddle down on both sides. Isomers of one complex are taken to interconvert freely.", "structures": "The lowest few forms of each molecule and the lowest path's saddles were relaxed in ωB97X-D3(BJ), in def2-TZVP with def2-SVP on C and H. So were that path's intermediates, and the reactants' complex and the deepest one where the potential binds them by over 34 kJ/mol, in one whole spin. That functional also gave the harmonic vibrations (by finite differences), the dipoles, the Mayer bond orders and the Hirshfeld charges, whose free atoms are spherical, spin-restricted Hartree–Fock ones.", "energies": "Single points on those structures in def2-TZVPD, with no counterpoise correction. ωB97M-V is the main method, and each molecule has the spin that is lowest in it. Open shells are unrestricted, and so is a singlet saddle, pair's complex or molecule with a partly filled d shell, where ωB97X-D3(BJ) finds that lower. Those states were tested for stability only in that functional, from which the others start. The d⁰ molecules of Cr, Ru and Os were tested too, unless a doubt says otherwise, but are taken as open shells only where all four functionals prefer that by 8 kJ/mol or more, since exact exchange favours it. Other singlet molecules are restricted and untested. r²SCAN has no exact exchange, and usually puts barriers too low. Spin–orbit coupling is left out, but for the levels of free O, OH and halogen atoms, which are from separate first-order PBE0 runs in our DFT code.", "thermal_terms": "Ideal gases at 1 bar, of rigid rotors with unscaled harmonic vibrations, each in one conformer. The entropy of modes under about 100 cm⁻¹ is damped by Grimme's formula. All the methods share these terms.", "rates": "Transition-state theory from the free reactants over each saddle, with Eckart's tunnelling. That is in series with their meeting, as hard spheres 5 Å across, and with the products' parting, by detailed balance with such a meeting (or for a single product, with its falling apart at kT/h). They're forward rates, in the limit of high pressure, with any complex in a steady state. An error of 10 kJ/mol changes one eightfold at 300 °C. The shared entropies' error can be tenfold too, and isn't in the spread."}, "known_errors": ["Against measurements on small molecules, ωB97M-V missed three of our five marks. Its reaction enthalpies are off by 7 kJ/mol on average (8%) in 27 cases with no transition metal, which passed, and by 20 (24%) in 14 with one, which missed. Its 16 rates of abstraction are off threefold on average, which passed. Its 12 other rates are off twentyfold, and their changes between like cases by 106%, which missed. The worst are its only two of transition metals: Ti(NMe2)4 with NH3 is ten million times too slow, for no known reason, and Fe(CO)4 with H2, which changes spin, 20,000 times too fast. Its 20 activation energies are off by 7 kJ/mol (42%), which missed. In that order CCSD(T), which lacks that Ti case, is off by 6%, 16%, elevenfold, eightfold and 21%. Four more cases have no calculated rate. Nearly all the rates are of silanes and germanes, and none is of Mo, W, Ru, Rh or Ir, nor of an exchange between centres, a silylation, an addition to an oxo or a transfer of O.", "In 47 random cases with a rate, most of them small, a separate search from other random starts gave one over ten times higher in 1 (2%), by 300,000 times, and over ten times lower in 2.", "DFT refines only the potential's lowest saddle for a stage, unless that fails. ", "No site's model was checked against a measurement on a surface. So a small difference between two sites may be chance."], "molecules": {"HfCl4": {"spin": "singlet", "reacting_bonds": ["Hf–Cl 2.31 Å, order 1.17"], "charges_e": ["Hf +0.66"], "dipole_D": 0.0, "symmetry_number": 12}, "Si(NH2)(OSiH3)3": {"spin": "singlet", "reacting_bonds": ["H–N 1.01 Å, order 0.93"], "dipole_D": 1.16, "symmetry_number": 1}, "Hf(NHSi(OSiH3)3)Cl3": {"spin": "singlet", "reacting_bonds": ["Hf–N 2.05 Å, order 1.00"], "charges_e": ["Hf +0.65"], "dipole_D": 3.83, "symmetry_number": 1}, "HCl": {"spin": "singlet", "reacting_bonds": ["H–Cl 1.28 Å, order 0.99"], "dipole_D": 1.26, "symmetry_number": 1}}, "reaction_enthalpy_at_298_K_kJ_mol": {"ωB97M-V": 21.1, "PW6B95-D3(BJ)": 20.6, "PBE0-D3(BJ)": 27.6, "r²SCAN-D4": 34.8, "range": "14.2 kJ/mol, 55% of their mean size", "signs": "agree"}, "of_which_zero_point_kJ_mol": -9.1, "reaction_entropy_at_298_K_J_mol_K": -54.0, "ωB97M-V_reaction_free_energy_at_1_bar_kJ_mol": {"100 °C": 41.5, "200 °C": 47.2, "300 °C": 52.8, "400 °C": 58.3}, "paths": [{"whole_spin": "singlet", "tries": 176, "path": "The lowest that one search found. A lower one may exist.", "another_search": "Those tries were in two searches, and the other's path is 3.6 powers of ten slower at 300 °C in ωB97M-V.", "stages": [{"no_barrier": "On the potential the free products can fall together into the reactants' complex with no barrier. ωB97X-D3(BJ) single points at 18 places on that approach, from +3 to -183 kJ/mol over those molecules in their lowest spins, show none over 4 kJ/mol, though one between two of them wouldn't show, and that functional and basis tend to bind more than ωB97M-V does."}], "lowest_complexes_found": [{"what": "the reactants' complex", "enthalpy_over_the_free_reactants_at_298_K_kJ_mol": {"ωB97M-V": -127.3, "PW6B95-D3(BJ)": -129.5, "PBE0-D3(BJ)": -117.2, "r²SCAN-D4": -108.2, "range": "21.3 kJ/mol, 18% of their mean size", "signs": "agree"}, "entropy_at_298_K_J_mol_K": -230.3, "parting": ["Hf–Cl 2.42 Å, order 0.94", "H–N 1.01 Å, order 0.90"], "forming": ["Hf–N 2.37 Å, order 0.45", "H–Cl 2.79 Å, order 0.00"], "other_bonds_between_the_two": ["Hf–O 2.33 Å, order 0.28"], "charge_on_the_first_reactants_atoms_e": -0.28}]}], "rates": {"caution": "Some of these results are doubtful; see the notes after them.", "no_saddle": "The methods enter only by the reaction's free energy, so their agreement says nothing of the rate's error.", "°C": [100, 200, 300, 400], "log10_rate_constant_cm3_per_molecule_and_s": {"ωB97M-V": [-15.2, -14.6, -14.1, -13.8], "PW6B95-D3(BJ)": [-15.2, -14.5, -14.1, -13.8], "PBE0-D3(BJ)": [-16.1, -15.3, -14.7, -14.3], "r²SCAN-D4": [-17.2, -16.1, -15.4, -14.9], "range": [2.0, 1.6, 1.3, 1.1]}, "ωB97M-V_log10_chance_per_collision": [-5.5, -4.9, -4.5, -4.3], "ωB97M-V_limited_at_300_°C_by": "the products' parting, so this is only a ceiling, and the need to line up can make the real rate far lower", "notes_on_the_results": {"caution": ["The other search's path has a saddle, whose enthalpy in ωB97M-V is +9 kJ/mol over the free reactants, and gives a log10 rate constant of -17.8 at 300 °C. The path here may go through as narrow a pass, whose entropy its ceiling leaves out, so the real rate may be as low as that."]}}, "doubts": ["Some of these results are doubtful; see the notes after them."], "notes_on_the_results": {"doubts": ["The pair has a bound form at -127 kJ/mol in ωB97M-V, far under both the free reactants and the products. Unless only a cap holds that, the molecule may stay on the site instead, or react in another way.", "In the product the new group has bent back and binds the metal again (Hf–O 2.31 Å, order 0.30), which lowers its enthalpy and entropy. A surface may not allow that, unless it's by a neighbouring group of the site itself.", "The other search's path has a saddle, whose enthalpy in ωB97M-V is +9 kJ/mol over the free reactants, and gives a log10 rate constant of -17.8 at 300 °C. The path here may go through as narrow a pass, whose entropy its ceiling leaves out, so the real rate may be as low as that."]}, "run_times": ["search over shapes, conformers and spins, with the learned potential OrbMol-v2, 4 runs (2 to 22 atoms): 10 to 78 s each on 4 vCPUs (AMD EPYC, Intel Xeon).", "ωB97X-D3(BJ) relaxations and vibrations, and single points in four functionals, in PySCF (5 atoms): 181 s on 8 vCPUs (AMD EPYC).", "ωB97X-D3(BJ) relaxations and vibrations, and single points in four functionals, in PySCF (19 atoms): 1,183 s on 16 vCPUs (AMD EPYC).", "ωB97X-D3(BJ) relaxations and vibrations, and single points in four functionals, in PySCF (22 atoms): 3,690 s on 32 vCPUs (AMD EPYC).", "ωB97X-D3(BJ) relaxations and vibrations, and single points in four functionals, in PySCF (2 atoms): 8 s on 4 vCPUs (AMD EPYC).", "search for a reaction's path, with the learned potential OrbMol-v2, 2 runs (24 atoms): 543 to 764 s each on 16 vCPUs (AMD EPYC, Intel Xeon).", "ωB97X-D3(BJ) saddle search and vibrations, and single points in four functionals, in PySCF (24 atoms): 12,777 s on 32 vCPUs (AMD EPYC).", "ωB97X-D3(BJ) relaxation of a complex, its vibrations, and single points in four functionals, in PySCF, 2 runs (24 atoms): 3,972 to 4,538 s each on 32 vCPUs (AMD EPYC, Intel Xeon).", "ωB97X-D3(BJ) single points along a path, in PySCF (24 atoms): 1,914 s on 32 vCPUs (AMD EPYC)."]}